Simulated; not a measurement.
{"reaction": "CoCl2 + CH3CH(CH3)OH → Co(CH3CH(CH3)O)Cl + HCl", "what": "Protolysis in the gas: the CH3CH(CH3)O of CH3CH(CH3)OH takes the place of Cl on Co, and that leaves with its H.", "abbreviations": {"CH3CH(CH3)O": "isopropoxide"}, "about": "One reaction of two uncharged molecules in the gas. The first is a precursor for atomic layer or chemical vapour deposition, a fragment of one or the product of its earlier exchanges, and the other a co-reactant, etchant, by-product or radical that it may meet. Such reactions run where doses overlap, and are only analogues of those on a surface. The reaction was listed by rule, so the same pair may react faster in another way, and its molecules may never have been made. Each is taken as a monomer, though some, such as BH3 and many of Al's, dimerise. Formulas show which atoms are joined, and no multiple bonds.", "method": {"program": "PySCF 2.15.1, in Gaussian basis sets with density fitting. Elements beyond Kr have scalar-relativistic core potentials, and lighter ones no relativity.", "search": "The learned potential OrbMol-v2 searched each molecule's shapes, conformers and spins. It sought the path from random guesses with the bonds half made, and by drawing the free molecules together, and followed each saddle down on both sides. Isomers of one complex are taken to interconvert freely.", "structures": "The lowest few forms of each molecule and the lowest path's saddles were relaxed in ωB97X-D3(BJ), in def2-TZVP with def2-SVP on C and H. So were that path's intermediates, and the reactants' complex and the deepest one where the potential binds them by over 34 kJ/mol, in one whole spin. That functional also gave the harmonic vibrations (by finite differences), the dipoles, the Mayer bond orders and the Hirshfeld charges, whose free atoms are spherical, spin-restricted Hartree–Fock ones.", "energies": "Single points on those structures in def2-TZVPD, with no counterpoise correction. ωB97M-V is the main method, and each molecule has the spin that is lowest in it. Open shells are unrestricted, and so is a singlet saddle, pair's complex or molecule with a partly filled d shell, where ωB97X-D3(BJ) finds that lower. Those states were tested for stability only in that functional, from which the others start. The d⁰ molecules of Cr, Ru and Os were tested too, unless a doubt says otherwise, but are taken as open shells only where all four functionals prefer that by 8 kJ/mol or more, since exact exchange favours it. Other singlet molecules are restricted and untested. r²SCAN has no exact exchange, and usually puts barriers too low. Spin–orbit coupling is left out, but for the levels of free O, OH and halogen atoms, which are from separate first-order PBE0 runs in our DFT code.", "thermal_terms": "Ideal gases at 1 bar, of rigid rotors with unscaled harmonic vibrations, each in one conformer. The entropy of modes under about 100 cm⁻¹ is damped by Grimme's formula. All the methods share these terms.", "rates": "Transition-state theory from the free reactants over each saddle, with Eckart's tunnelling. That is in series with their meeting, as hard spheres 5 Å across, and with the products' parting, by detailed balance with such a meeting (or for a single product, with its falling apart at kT/h). They're forward rates, in the limit of high pressure, with any complex in a steady state. An error of 10 kJ/mol changes one eightfold at 300 °C. The shared entropies' error can be tenfold too, and isn't in the spread."}, "known_errors": ["Against measurements on small molecules, ωB97M-V missed three of our five marks. Its reaction enthalpies are off by 7 kJ/mol on average (8%) in 27 cases with no transition metal, which passed, and by 20 (24%) in 14 with one, which missed. Its 16 rates of abstraction are off threefold on average, which passed. Its 12 other rates are off twentyfold, and their changes between like cases by 106%, which missed. The worst are its only two of transition metals: Ti(NMe2)4 with NH3 is ten million times too slow, for no known reason, and Fe(CO)4 with H2, which changes spin, 20,000 times too fast. Its 20 activation energies are off by 7 kJ/mol (42%), which missed. In that order CCSD(T), which lacks that Ti case, is off by 6%, 16%, elevenfold, eightfold and 21%. Four more cases have no calculated rate. Nearly all the rates are of silanes and germanes, and none is of Mo, W, Ru, Rh or Ir, nor of an exchange between centres, a silylation, an addition to an oxo or a transfer of O.", "In 47 random cases with a rate, most of them small, a separate search from other random starts gave one over ten times higher in 1 (2%), by 300,000 times, and over ten times lower in 2.", "DFT refines only the potential's lowest saddle for a stage, unless that fails. "], "molecules": {"CoCl2": {"spin": "quartet", "reacting_bonds": ["Co–Cl 2.09 Å, order 1.13"], "charges_e": ["Co +0.44"], "dipole_D": 0.0, "symmetry_number": 2}, "CH3CH(CH3)OH": {"spin": "singlet", "reacting_bonds": ["H–O 0.96 Å, order 0.98"], "dipole_D": 1.7, "symmetry_number": 1}, "Co(CH3CH(CH3)O)Cl": {"spin": "quartet", "reacting_bonds": ["Co–O 1.73 Å, order 1.05"], "charges_e": ["Co +0.44"], "dipole_D": 2.95, "symmetry_number": 1}, "HCl": {"spin": "singlet", "reacting_bonds": ["H–Cl 1.28 Å, order 0.99"], "dipole_D": 1.26, "symmetry_number": 1}}, "reaction_enthalpy_at_298_K_kJ_mol": {"ωB97M-V": 57.6, "PW6B95-D3(BJ)": 57.3, "PBE0-D3(BJ)": 57.2, "r²SCAN-D4": 43.6, "range": "14.0 kJ/mol, 26% of their mean size", "signs": "agree"}, "of_which_zero_point_kJ_mol": -11.6, "reaction_entropy_at_298_K_J_mol_K": -6.0, "ωB97M-V_reaction_free_energy_at_1_bar_kJ_mol": {"100 °C": 60.1, "200 °C": 61.1, "300 °C": 62.1, "400 °C": 63.0}, "paths": [{"whole_spin": "quartet", "tries": 72, "path": "The lowest found. A lower one may exist.", "stages": [{"no_barrier": "On the potential the free products can fall together into the reactants' complex with no barrier. ωB97X-D3(BJ) single points at 21 places on that approach, from +1 to -173 kJ/mol over those molecules in their lowest spins, show none over 4 kJ/mol, though one between two of them wouldn't show, and that functional and basis tend to bind more than ωB97M-V does."}], "lowest_complexes_found": [{"what": "the reactants' complex", "enthalpy_over_the_free_reactants_at_298_K_kJ_mol": {"ωB97M-V": -98.2, "PW6B95-D3(BJ)": -95.0, "PBE0-D3(BJ)": -97.5, "r²SCAN-D4": -96.3, "range": "3.2 kJ/mol, 3% of their mean size", "signs": "agree"}, "entropy_at_298_K_J_mol_K": -140.7, "parting": ["Co–Cl 2.16 Å, order 0.94", "H–O 0.97 Å, order 0.94"], "forming": ["Co–O 2.05 Å, order 0.32", "H–Cl 2.91 Å, order 0.03"], "charge_on_the_first_reactants_atoms_e": -0.25, "spin_on_them": 2.94}]}], "rates": {"no_saddle": "The methods enter only by the reaction's free energy, so their agreement says nothing of the rate's error.", "°C": [100, 200, 300, 400], "log10_rate_constant_cm3_per_molecule_and_s": {"ωB97M-V": [-17.8, -16.1, -15.0, -14.2], "PW6B95-D3(BJ)": [-17.8, -16.1, -14.9, -14.1], "PBE0-D3(BJ)": [-17.7, -16.0, -14.9, -14.1], "r²SCAN-D4": [-15.9, -14.5, -13.7, -13.1], "range": [1.9, 1.6, 1.3, 1.1]}, "ωB97M-V_log10_chance_per_collision": [-8.3, -6.7, -5.6, -4.8], "ωB97M-V_limited_at_300_°C_by": "the products' parting, so this is only a ceiling, and the need to line up can make the real rate far lower"}, "run_times": ["search over shapes, conformers and spins, with the learned potential OrbMol-v2, 4 runs (2 to 13 atoms): 10 to 36 s each on 4 vCPUs (AMD EPYC, Intel Xeon).", "ωB97X-D3(BJ) relaxations and vibrations, and single points in four functionals, in PySCF (3 atoms): 1,022 s on 16 vCPUs (AMD EPYC).", "ωB97X-D3(BJ) relaxations and vibrations, and single points in four functionals, in PySCF, 2 runs (2 to 12 atoms): 8 to 201 s each on 4 vCPUs (AMD EPYC).", "ωB97X-D3(BJ) relaxations and vibrations, and single points in four functionals, in PySCF (13 atoms): 3,576 s on 8 vCPUs (AMD EPYC).", "search for a reaction's path, with the learned potential OrbMol-v2 (15 atoms): 385 s on 16 vCPUs (AMD EPYC).", "ωB97X-D3(BJ) single points along a path, in PySCF (15 atoms): 3,906 s on 8 vCPUs (AMD EPYC).", "ωB97X-D3(BJ) relaxation of a complex, its vibrations, and single points in four functionals, in PySCF (15 atoms): 3,004 s on 8 vCPUs (AMD EPYC).", "CCSD(T) in a triple-zeta basis, and MP2 in that and a quadruple-zeta one, in PySCF, 2 runs (3 to 12 atoms): 253 to 379 s each on 8 vCPUs (AMD EPYC, Intel Xeon).", "CCSD(T) in a triple-zeta basis, and MP2 in that and a quadruple-zeta one, in PySCF (13 atoms): 13,617 s on 32 vCPUs (AMD EPYC).", "CCSD(T) in a triple-zeta basis, and MP2 in that and a quadruple-zeta one, in PySCF (2 atoms): 4 s on 4 vCPUs (AMD EPYC)."]}